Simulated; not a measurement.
{"material": "I4/mmm CaO₂(001) on Immm Na₂PtO₂(001)", "family": "junctions of semiconductors and insulators", "design": {"substrate": "Na2PtO2", "film": "CaO2", "fit": 1}, "method": "One abrupt interface between two stoichiometric slabs in vacuum, at 0 K, with the film strained to the substrate. Indices are on the axes of each space group's standard setting. Each crystal was relaxed beforehand in r²SCAN+rVV10 in VASP. The learned potential PET-MAD ranked its faces and endings, and with D3 chose the arrangement, and but for magnetic metals and some other magnets set the film's thinning and inner displacements and each slab's far face, which DFT holds as they are. r²SCAN+rVV10 in our DFT code (PAW, 480 eV, dipole correction) relaxed up to 6 Å on each side of the interface, and the same atoms of each slab alone, for up to three pairs of endings. The values are those of the pair with the highest work of separation less the cost of its two cuts, which is the potential's less what the bare slabs gain in DFT. Band edges are those of the unstrained bulk crystals in HSE06, plus any spin–orbit shift, lined up by the atoms' potentials in each slab's middle, and followed to the interface along any field there. The spin–orbit shifts of Na₂PtO₂ are HSE06's own, on that build. They're how far the whole zone's edges move, against the mean potential, when the coupling is turned on.", "check_against_measurements": {"summary": "The valence offsets were compared with published measurements on 103 pairs, whatever face was measured, and the conduction offsets on 40, many of them derived from measured gaps. They were 0.91 and 0.93 eV off (root mean square). Half of the valence offsets were within 0.38 eV, but 19 missed by over 1 eV, and the worst by 3.9 eV. Sorted afterwards, those with a face that is said to be made neutral by a partly filled plane, or with a warning of a field, did no better than predicting no change, and those with a gap of over 6 eV were about 1.2 eV off. The work and the dipole are unchecked. About a fifth of the library was added after this comparison: most of its magnets, ordered alloys and semimetals, every crystal of over 24 atoms, and those with Pr, Nd or a noble gas.", "properties": {"valence offset": {"bar": "missed, with a mean error in a change of 0.92 eV, against a bar of 0.35 and 1.76 for predicting no change", "least_change_taken_as_resolved": "0.95 eV"}, "conduction offset": {"bar": "missed, with a mean error in a change of 0.70 eV, against a bar of 0.35 and 1.42 for predicting no change", "least_change_taken_as_resolved": "0.95 eV"}}}, "known_limit": "Our DFT code often warns that a k-mesh, which is shifted off Γ, lacks the crystal's symmetry. For 107 bulk crystals with that warning, the HSE06 gaps were within 0.1 eV of VASP's. Its effect on the slabs is untested.", "warnings": ["Nothing tests how far the two crystals would react in time, or whether this interface could be grown. Other faces, endings or oxygen contents can give very different values."], "caution": "Some of these results are doubtful; see the notes after them.", "substrate": {"formula": "Na2PtO2", "space_group": "Immm", "lattice_lengths_A": [3.136, 4.539, 9.351], "face": "(001)", "cells_in_the_ending": 1, "outer_planes_before_relaxing": "Na, O at 0.3 Å, Pt at 1.6 Å, O at 3.0 Å", "on_the_relaxed_bare_face": "each element's outermost atom lies at a depth of 0.0 Å for Na, 0.1 Å for O and 1.5 Å for Pt", "hse06_gap_eV": 3.02, "r2scan_rvv10_gap_without_spin_orbit_coupling_eV": 1.97, "spin_orbit_coupling_included": true, "bare_ionisation_energy_eV": 3.61, "bare_electron_affinity_eV": 0.59}, "film": {"formula": "CaO2", "space_group": "I4/mmm", "lattice_lengths_A": [3.273, 3.273, 6.634], "face": "(001)", "cells_in_the_ending": 1, "outer_planes_before_relaxing": "O, Ca at 0.8 Å, O at 1.5 Å", "on_the_relaxed_bare_face": "each element's outermost atom lies at a depth of 0.0 Å for O and 0.8 Å for Ca", "note": "The lattice lengths are the unstrained crystal's, and the bare levels the strained film's.", "hse06_gap_eV": 5.02, "r2scan_rvv10_gap_without_spin_orbit_coupling_eV": 3.51, "spin_orbit_coupling_included": false, "bare_ionisation_energy_eV": 6.45, "bare_electron_affinity_eV": 1.44}, "fit": "4 cells of CaO₂(001) on 3 of Na₂PtO₂(001), with [110] along [010], in 42.7 Å² and 132 atoms; the film is strained by +1.6% and −1.9% in the plane and +0.4% along its normal", "values": {"valence_offset_eV": -1.67, "conduction_offset_eV": 0.33, "work_of_separation_J_per_m2": 0.87, "shortest_distance_across_A": 2.26, "interface_dipole_eV": 1.18, "alignment": "straddling (type I), with the lower conduction edge in Na₂PtO₂ and the higher valence edge in Na₂PtO₂"}, "standard_errors": {}, "definitions": {"valence_offset_eV": "The film's valence edge less the substrate's.", "conduction_offset_eV": "The film's conduction edge less the substrate's.", "work_of_separation_J_per_m2": "The energy to part the interface into two relaxed slabs, with the film still strained.", "shortest_distance_across_A": "The shortest distance between an atom of the substrate and one of the film.", "interface_dipole_eV": "How far joining raises the film's levels against the substrate's, from where a common vacuum level puts them."}, "search": ["the learned potential PET-MAD, with D3's dispersion, relaxed 32 placings, and has a work of separation of 0.95 J/m² for this one", "Na₂PtO₂ ends, before relaxing and in one cell of its face, in Na, O at 0.3 Å, Pt at 1.6 Å, O at 3.0 Å", "CaO₂ ends, before relaxing and in one cell of its face, in O, Ca at 0.8 Å, O at 1.5 Å"], "other_endings": [], "bonding": "shortest distance across 2.26 Å (O–Na, the film's atom first); contacts within 1.17 times their covalent radii and 0.7 Å of both atoms' shortest: O–Na 9.4 per nm² at 2.26–2.30 Å, Ca–O 4.7 per nm² at 2.41–2.43 Å", "structure": {"cell_A": [[0.0, 4.539, 0.0], [-9.408, 0.0, 0.0], [0.0, 0.0, 51.2]], "symbols": "Na O Pt O Na Na O Pt O Na Na O Pt O Na Na O Pt O Na Na O Pt O Na Na O Pt O Na Na O Pt O Na Na O Pt O Na Na O Pt O Na Na O Pt O Na Na O Pt O Na Na O Pt O Na O Ca O O Ca O O Ca O O Ca O O Ca O O Ca O O Ca O O Ca O O Ca O O Ca O O Ca O O Ca O O Ca O O Ca O O Ca O O Ca O O Ca O O Ca O O Ca O O Ca O O Ca O O Ca O O Ca O O Ca O", "substrate_atoms": 60, "positions_from_the_learned_potential_A": [[-3.14, 0.01, 6.74], [-6.27, 2.28, 6.91], [-4.7, 2.27, 8.21], [-6.27, 2.27, 9.54], [-6.27, 0.0, 9.93], [-4.7, 2.27, 11.28], [-4.7, 4.54, 11.63], [-6.27, 4.54, 12.96], [-4.7, 4.54, 14.28], [-4.7, 2.27, 14.6], [-3.14, 4.54, 15.99], [-6.27, 2.27, 16.31], [-4.7, 2.27, 17.63], [-3.13, 2.27, 18.94], [-6.27, 0.0, 19.3], [-4.71, 2.27, 20.63], [-4.67, 0.0, 21.02], [-6.28, 0.0, 22.32], [-4.74, 0.01, 23.65], [-4.69, 2.27, 23.71], [-0.0, 0.01, 6.74], [-3.13, 2.28, 6.91], [-1.56, 2.27, 8.21], [-3.13, 2.27, 9.54], [-3.14, 0.0, 9.93], [-1.56, 2.27, 11.28], [-1.57, 4.54, 11.63], [-3.14, 4.54, 12.96], [-1.57, 4.54, 14.28], [-1.57, 2.27, 14.6], [-0.0, 4.54, 15.99], [-3.14, 2.27, 16.31], [-1.57, 2.27, 17.63], [-9.41, 2.28, 18.94], [-3.13, 0.0, 19.3], [-1.56, 2.27, 20.64], [-1.6, 0.0, 21.02], [-3.14, 0.0, 22.37], [-1.54, 0.01, 23.66], [-1.55, 2.28, 23.76], [-6.27, 0.01, 6.74], [-9.4, 2.28, 6.91], [-7.84, 2.27, 8.21], [-9.4, 2.27, 9.54], [-0.0, 0.0, 9.93], [-7.83, 2.27, 11.28], [-7.84, 4.54, 11.63], [0.0, 4.54, 12.96], [-7.84, 4.54, 14.28], [-7.84, 2.27, 14.6], [-6.27, 4.54, 15.99], [0.0, 2.27, 16.31], [-7.84, 2.27, 17.63], [-6.27, 2.28, 18.94], [-0.0, 0.0, 19.3], [-7.84, 2.28, 20.7], [-7.84, 0.01, 20.98], [-9.4, 0.0, 22.32], [-7.84, 0.01, 23.58], [-7.8, 2.28, 24.13], [-3.38, 2.28, 44.46], [-3.38, 0.01, 43.64], [-3.38, 2.28, 42.95], [-3.4, 0.02, 41.09], [-3.39, 2.29, 40.33], [-3.37, 0.01, 39.59], [-3.37, 2.28, 37.77], [-3.37, 0.02, 37.02], [-3.37, 2.28, 36.26], [-3.37, 0.01, 34.44], [-3.37, 2.28, 33.69], [-3.37, 0.01, 32.93], [-3.37, 2.28, 31.11], [-3.34, 0.02, 30.28], [-3.25, 2.29, 29.62], [-3.62, 0.01, 27.65], [-3.2, 2.28, 27.36], [-3.06, 0.02, 26.25], [-8.09, 2.28, 44.46], [-8.09, 0.01, 43.64], [-8.08, 2.28, 42.95], [-8.11, 0.02, 41.09], [-8.09, 2.29, 40.33], [-8.08, 0.01, 39.59], [-8.08, 2.28, 37.77], [-8.08, 0.02, 37.02], [-8.08, 2.28, 36.26], [-8.08, 0.01, 34.44], [-8.08, 2.28, 33.69], [-8.08, 0.01, 32.93], [-8.08, 2.28, 31.11], [-8.05, 0.02, 30.18], [-7.95, 2.29, 29.62], [-8.48, 0.01, 27.78], [-7.89, 2.28, 27.27], [-7.7, 0.01, 26.5], [-5.74, 0.01, 44.46], [-5.73, 2.28, 43.64], [-5.73, 0.01, 42.95], [-5.75, 2.29, 41.09], [-5.74, 0.02, 40.33], [-5.73, 2.28, 39.59], [-5.73, 0.01, 37.77], [-5.73, 2.28, 37.02], [-5.73, 0.01, 36.26], [-5.73, 2.28, 34.44], [-5.73, 0.02, 33.69], [-5.73, 2.28, 32.93], [-5.73, 0.01, 31.11], [-5.72, 2.29, 30.59], [-5.64, 0.02, 29.6], [-5.53, 2.28, 26.95], [-5.42, 0.01, 26.03], [-5.98, 2.28, 25.53], [-1.03, 0.01, 44.46], [-1.03, 2.28, 43.64], [-1.02, 0.01, 42.95], [-1.05, 2.29, 41.09], [-1.04, 0.02, 40.33], [-1.02, 2.28, 39.59], [-1.02, 0.01, 37.77], [-1.02, 2.28, 37.02], [-1.02, 0.01, 36.26], [-1.02, 2.28, 34.44], [-1.02, 0.02, 33.69], [-1.02, 2.28, 32.93], [-1.02, 0.01, 31.11], [-0.98, 2.29, 30.59], [-0.99, 0.02, 29.6], [-0.91, 2.28, 26.86], [-0.64, 0.01, 26.01], [-0.18, 2.28, 25.56]], "relaxed_positions_A": [[-3.14, 0.01, 6.74], [-6.27, 2.28, 6.91], [-4.7, 2.27, 8.21], [-6.27, 2.27, 9.54], [-6.27, 0.0, 9.93], [-4.7, 2.27, 11.28], [-4.7, 4.54, 11.63], [-6.27, 4.54, 12.96], [-4.7, 4.54, 14.28], [-4.7, 2.27, 14.6], [-3.14, 4.54, 15.99], [-6.27, 2.27, 16.31], [-4.7, 2.27, 17.63], [-3.14, 2.27, 18.95], [-6.27, 0.0, 19.3], [-4.71, 2.27, 20.63], [-4.67, 0.0, 21.04], [-6.28, 0.01, 22.33], [-4.74, 0.01, 23.68], [-4.72, 2.28, 23.67], [-0.0, 0.01, 6.74], [-3.13, 2.28, 6.91], [-1.56, 2.27, 8.21], [-3.13, 2.27, 9.54], [-3.14, 0.0, 9.93], [-1.56, 2.27, 11.28], [-1.57, 4.54, 11.63], [-3.14, 4.54, 12.96], [-1.57, 4.54, 14.28], [-1.57, 2.27, 14.6], [0.0, 4.54, 15.99], [-3.14, 2.27, 16.31], [-1.57, 2.27, 17.63], [-9.41, 2.27, 18.95], [-3.14, 0.0, 19.29], [-1.56, 2.27, 20.64], [-1.6, 0.0, 21.04], [-3.14, 0.0, 22.39], [-1.54, 0.01, 23.69], [-1.53, 2.28, 23.71], [-6.27, 0.01, 6.74], [-9.4, 2.28, 6.91], [-7.84, 2.27, 8.21], [-9.4, 2.27, 9.54], [-0.0, 0.0, 9.93], [-7.83, 2.27, 11.28], [-7.84, 4.54, 11.63], [0.0, 4.54, 12.96], [-7.84, 4.54, 14.28], [-7.84, 2.27, 14.6], [-6.27, 4.54, 15.99], [0.0, 2.27, 16.31], [-7.84, 2.27, 17.63], [-6.27, 2.27, 18.95], [-0.0, 0.0, 19.3], [-7.84, 2.27, 20.7], [-7.85, 0.0, 21.0], [-9.4, 0.01, 22.34], [-7.85, 0.01, 23.61], [-7.8, 2.28, 24.07], [-3.38, 2.28, 44.45], [-3.37, 0.01, 43.63], [-3.37, 2.28, 42.94], [-3.4, 0.02, 41.08], [-3.38, 2.28, 40.32], [-3.37, 0.01, 39.58], [-3.37, 2.28, 37.76], [-3.37, 0.01, 37.0], [-3.37, 2.28, 36.25], [-3.37, 0.01, 34.43], [-3.37, 2.28, 33.67], [-3.37, 0.01, 32.92], [-3.37, 2.28, 31.1], [-3.32, 0.01, 30.18], [-3.23, 2.28, 29.61], [-3.63, 0.01, 27.68], [-3.18, 2.28, 27.31], [-3.07, 0.01, 26.29], [-8.08, 2.28, 44.45], [-8.08, 0.01, 43.63], [-8.07, 2.28, 42.94], [-8.1, 0.02, 41.08], [-8.09, 2.28, 40.32], [-8.07, 0.01, 39.58], [-8.07, 2.28, 37.76], [-8.07, 0.01, 37.0], [-8.07, 2.28, 36.25], [-8.07, 0.01, 34.43], [-8.07, 2.28, 33.67], [-8.07, 0.01, 32.92], [-8.07, 2.28, 31.1], [-8.03, 0.01, 30.12], [-7.92, 2.28, 29.61], [-8.48, 0.01, 27.79], [-7.88, 2.28, 27.22], [-7.71, 0.01, 26.52], [-5.73, 0.01, 44.45], [-5.73, 2.28, 43.63], [-5.72, 0.01, 42.94], [-5.75, 2.29, 41.08], [-5.74, 0.02, 40.32], [-5.72, 2.28, 39.58], [-5.72, 0.01, 37.76], [-5.72, 2.28, 37.0], [-5.72, 0.01, 36.25], [-5.72, 2.28, 34.43], [-5.72, 0.01, 33.67], [-5.72, 2.28, 32.92], [-5.72, 0.01, 31.1], [-5.7, 2.28, 30.56], [-5.63, 0.01, 29.59], [-5.51, 2.28, 26.93], [-5.43, 0.01, 25.98], [-6.02, 2.28, 25.53], [-1.03, 0.01, 44.45], [-1.02, 2.28, 43.63], [-1.02, 0.01, 42.94], [-1.04, 2.29, 41.08], [-1.03, 0.02, 40.32], [-1.02, 2.28, 39.58], [-1.02, 0.01, 37.76], [-1.02, 2.28, 37.0], [-1.02, 0.01, 36.25], [-1.02, 2.28, 34.43], [-1.02, 0.01, 33.67], [-1.02, 2.28, 32.92], [-1.02, 0.01, 31.1], [-0.96, 2.28, 30.56], [-0.98, 0.01, 29.6], [-0.91, 2.28, 26.83], [-0.63, 0.01, 25.95], [-0.16, 2.28, 25.54]], "largest_force_eV_per_A": 0.05}, "notes_on_the_results": {"warnings": ["The comparison with measurements had no search of the whole zone, and took every spin–orbit shift from r²SCAN, so it doesn't test how the edges of Na₂PtO₂ and CaO₂ are found here."]}, "run_times": ["structure search with the learned potential PET-MAD and D3 (132 atoms): 269 s on 16 vCPUs (AMD EPYC).", "r²SCAN+rVV10 potentials and edges of a bulk crystal in our DFT code, 2 runs (3 to 5 atoms): 4 to 5 s each on 16 vCPUs (AMD EPYC).", "HSE06 band edges of a bulk crystal in our DFT code, 2 runs (3 to 5 atoms): 6 to 7 s each on 16 vCPUs (AMD EPYC).", "r²SCAN+rVV10 relaxation of a slab in our DFT code, 3 runs (60 to 132 atoms): 61 to 603 s each on 16 vCPUs (Intel Xeon).", "r²SCAN+rVV10 single point of a slab in our DFT code, 3 runs (60 to 132 atoms): 42 to 175 s each on 16 vCPUs (Intel Xeon).", "HSE06 band edges of Na₂PtO₂, at listed points and over the zone, in our DFT code (5 atoms): 17 s on 16 vCPUs (AMD EPYC).", "HSE06 band edges of Na₂PtO₂ over the zone, without and with spin–orbit coupling, each started from r²SCAN, in our DFT code (5 atoms): 239 s on 16 vCPUs (Intel Xeon).", "HSE06 band edges of CaO₂, at listed points and over the zone, in our DFT code (3 atoms): 11 s on 16 vCPUs (AMD EPYC)."]}